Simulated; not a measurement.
{"property": "how strain changes a point defect's energies", "host": "monoclinic ZrO2", "formula": "ZrO2", "defect": "N on a site of O paired with N on a site of O", "symbol": "N_O–N_O", "method": "Plane-wave PAW DFT, in a supercell of 144 sites with one k-point away from Γ, Gaussian smearing of 0.01 eV and no symmetry, at 0 K and without vibrations, dispersion or spin–orbit coupling. Each charge starts from its own lowest site, structure and spin, which a search of many sites, rebonded shapes and random moves had found in r²SCAN and HSE06, without strain and with an older build. HSE06 relaxed the atoms to 0.005 eV/Å without strain, and to 0.01 at each strain of the series. DD-r²SCAN and r²SCAN each moved the atoms again, without strain. Each method has its own lattice and elastic constants, and its cutoff's middle is 510 eV in HSE06, 570 eV in DD-r²SCAN and 570 eV in r²SCAN. DD-r²SCAN is a dielectric-dependent global hybrid on r²SCAN, whose 20.6% of exact exchange is the inverse of r²SCAN's optical permittivity. Each relaxed cell was searched for lower electronic states, with an open shell's net spin held. A strained one starts from the unstrained structure and magnetic order, so another form may come lower under strain. Dipoles come from the stress less the perfect supercell's, averaged over the defect's own symmetry. Charged formation energies have Kumagai and Oba's correction, with r²SCAN's static permittivity and its slope in the strain. Their dipoles take the band edge's own slope, in place of the program's estimated offset.", "known_error": "Against measurements, and as a share of their mean size, HSE06 missed the volumes of 12 dopants in Si, Ge, GaAs and diamond by 20% on average, the pressure shifts of 16 levels in Si, Ge, GaAs and InP by 19%, and the traceless dipoles of 6 defects in Si and diamond by 26%, with every clear sign right. Most of those levels' shifts are largely the band's own. No other host was checked, and so no oxide or nitride.", "definitions": "Strain and stress are positive in tension. The conventional cell's a lies along x and its b in the plane of x and y, and tensors are listed as xx, yy, zz, yz, xz and xy. The elastic dipole is minus the formation energy's slope in the strain, with the atoms' chemical potentials fixed. The relaxation volume is that energy's slope in the pressure, where 1 Å³ is 6.24 meV/GPa. It's the crystal's change of volume at a fixed number of sites. An atom's listed neighbours are only its nearest, and may leave out bonds that are over about a tenth longer. A charged defect's values depend on where its electrons go, and have the Fermi level tied to the valence band's top unless they name the conduction band. Where a strain splits either edge, dipoles and slopes take its mean, while the series takes the highest valence state and the lowest conduction one. Under biaxial strain the crystal is a film on the named plane with a free face, and under uniaxial stress a bar along the named direction with free sides, both by linear elasticity. The values hold only for the printed form and its copies under the host's symmetry. Any form on an unlike site or along an unlike bond wasn't strained, though it can lie close in energy and have slopes of the other sign.", "notes": ["At the charge +2: Another spin lay close in the search, so the spin is uncertain.", "By the search it can also take the charge -2, +1 and +6, at which it wasn't strained.", "All the methods share a supercell and k-point that needn't have the host's symmetry. Where an unpaired electron has nearly equal orbitals to choose from, that can pick one or turn the dipole."], "host_crystal": {"space_group": "P2_1/c", "a_b_c_Å": {"HSE06": [5.15, 5.197, 5.323], "DD-r²SCAN": [5.135, 5.199, 5.305], "r²SCAN": [5.153, 5.225, 5.33]}, "β_in_HSE06_degrees": 99.6, "volume_per_atom_Å3": {"HSE06": 11.71, "DD-r²SCAN": 11.65, "r²SCAN": 11.8}, "bulk_modulus_GPa": {"HSE06": 203, "DD-r²SCAN": 185, "r²SCAN": 176}, "elastic_constants_in_HSE06_GPa": {"C11": 344, "C12": 177, "C13": 107, "C15": 45, "C22": 393, "C23": 170, "C25": -6, "C33": 293, "C35": 1, "C44": 87, "C46": -10, "C55": 92, "C66": 130}, "band_gap_eV": {"HSE06": 5.3, "DD-r²SCAN": 6.02, "r²SCAN": 4.15}, "gap_under_pressure_meV_per_GPa": {"HSE06": -3.6, "DD-r²SCAN": 1.9, "r²SCAN": 0.8}, "dipole_to_add_per_unit_charge_for_the_conduction_band_in_HSE06_eV": [0.1, 3.7, -3.5, 0.0, -2.1, 0.0]}, "states": [{"charge": 4, "net_spin_μB": 0, "structure_in_HSE06": {"point_group_within_0.1_Å": "1", "in_words": "One N lies between the sites, with 1 N at 1.10 Å. A second has the same distances. A site of O, which in the perfect crystal has 3 neighbours at a mean 2.08 Å, is empty, with 2 Zr at 2.31 Å and 1 Zr at 2.47 Å from its middle. A site of O, which in the perfect crystal has 3 neighbours at a mean 2.08 Å, is empty, with 3 Zr at 2.27 to 2.46 Å from its middle. The host's other largest moves are Zr by 0.54 Å and O by 0.34 Å.", "nearest_atoms_Å": ["N -0.15 -0.46 0.35", "N -0.17 0.61 0.08", "O -2.07 1.62 -1.61", "Zr -1.37 2.88 0.06", "Zr -1.47 -2.61 -0.10", "Zr 1.24 -2.16 2.28", "Zr -0.85 0.45 -2.83", "Zr 2.15 0.16 -0.66"]}, "Bader_charges_and_volumes_in_HSE06": "N -0.08 e and 9.9 Å³; N -0.12 e and 10.2 Å³; the perfect host's O -1.36 e and 12.7 Å³; the perfect host's Zr +2.73 e and 9.8 Å³", "elastic_dipole_eV": {"HSE06": [4.7, 17.8, 17.9, -1.8, 1.5, 1.3], "DD-r²SCAN": [1.7, 18.1, 12.2, -1.9, 2.3, 1.3], "r²SCAN": [2.1, 16.9, 11.7, -1.7, 2.1, 1.3]}, "relaxation_volume_Å3": {"HSE06": 9.7, "DD-r²SCAN": 6.1, "r²SCAN": 6.5}, "relaxation_volume_with_the_Fermi_level_at_the_conduction_band_Å3": {"HSE06": 7.4, "DD-r²SCAN": 7.3, "r²SCAN": 7.0}, "slopes_of_the_formation_energy": {"meV_per_%_of_biaxial_strain": {"(0 0 1)": {"HSE06": -49, "DD-r²SCAN": -66, "r²SCAN": -64}}, "meV_per_%_of_strain_under_uniaxial_stress": {"[1 0 0]": {"HSE06": 55, "DD-r²SCAN": 79, "r²SCAN": 69}}}}, {"charge": 3, "net_spin_μB": 1, "structure_in_HSE06": {"point_group_within_0.04_Å": "1", "in_words": "One N has 1 N at 1.16 Å and 1 Zr at 2.29 Å, and lies 0.96 Å from a site of O, which in the perfect crystal has 3 neighbours at a mean 2.08 Å. One N lies between the sites, with 1 N at 1.16 Å. A site of O, which in the perfect crystal has 3 neighbours at a mean 2.08 Å, is empty, with 3 Zr at 2.21 to 2.35 Å from its middle. The host's other largest moves are Zr by 0.39 Å. The largest moments, in μB, are 0.35 on N, 0.34 on N and 0.12 on Zr.", "nearest_atoms_Å": ["N 0.11 -0.96 0.38", "N -0.11 0.15 0.14", "Zr -1.22 2.38 0.21", "Zr 2.15 -0.26 -0.41", "Zr -0.73 0.04 -2.65"]}, "Bader_charges_and_volumes_in_HSE06": "N -0.38 e and 10.6 Å³; N -0.39 e and 11.0 Å³", "elastic_dipole_eV": {"HSE06": [2.7, 8.0, 11.2, -0.3, 2.5, 1.4], "DD-r²SCAN": [0.8, 8.0, 7.1, -0.4, 3.0, 1.5], "r²SCAN": [1.3, 7.5, 7.1, -0.3, 2.7, 1.4]}, "relaxation_volume_Å3": {"HSE06": 5.4, "DD-r²SCAN": 3.0, "r²SCAN": 3.5}, "relaxation_volume_with_the_Fermi_level_at_the_conduction_band_Å3": {"HSE06": 3.7, "DD-r²SCAN": 4.0, "r²SCAN": 3.9}, "slopes_of_the_formation_energy": {"meV_per_%_of_biaxial_strain": {"(0 0 1)": {"HSE06": 10, "DD-r²SCAN": -5, "r²SCAN": -7}}, "meV_per_%_of_strain_under_uniaxial_stress": {"[1 0 0]": {"HSE06": 33, "DD-r²SCAN": 46, "r²SCAN": 38}}}}, {"charge": 2, "net_spin_μB": 2, "structure_in_HSE06": {"point_group_within_0.04_Å": "1", "in_words": "One N lies between the sites, with 1 N at 1.25 Å and 2 Zr at 2.22 to 2.28 Å. One N has 1 N at 1.25 Å and 2 Zr at 2.29 to 2.35 Å, and lies 0.75 Å from a site of O, which in the perfect crystal has 3 neighbours at a mean 2.08 Å. A site of O, which in the perfect crystal has 3 neighbours at a mean 2.08 Å, is empty, with 3 Zr at 2.23 to 2.29 Å from its middle. The largest moments, in μB, are 0.74 on N, 0.65 on N and 0.15 on Zr.", "nearest_atoms_Å": ["N -0.02 0.16 0.07", "N 0.08 -0.20 -1.12", "Zr -1.91 1.28 0.67", "Zr 1.30 -1.61 0.34", "Zr 1.67 0.86 -2.36", "Zr 0.76 0.85 3.03", "Zr -1.41 -1.86 -1.88"]}, "Bader_charges_and_volumes_in_HSE06": "N -0.64 e and 11.9 Å³; N -0.70 e and 11.1 Å³", "elastic_dipole_eV": {"HSE06": [4.4, 6.8, 7.8, -1.9, 3.5, -1.8], "DD-r²SCAN": [4.4, 7.1, 6.8, -2.2, 3.5, -1.9], "r²SCAN": [4.4, 7.1, 6.6, -2.0, 3.2, -1.8]}, "relaxation_volume_Å3": {"HSE06": 4.5, "DD-r²SCAN": 4.1, "r²SCAN": 4.4}, "relaxation_volume_with_the_Fermi_level_at_the_conduction_band_Å3": {"HSE06": 3.3, "DD-r²SCAN": 4.7, "r²SCAN": 4.6}, "slopes_of_the_formation_energy": {"meV_per_%_of_biaxial_strain": {"(0 0 1)": {"HSE06": -23, "DD-r²SCAN": -34, "r²SCAN": -37}}, "meV_per_%_of_strain_under_uniaxial_stress": {"[1 0 0]": {"HSE06": 12, "DD-r²SCAN": 8, "r²SCAN": 7}}}}], "levels": [{"transition": "(+4/+3)", "above_the_valence_band_eV": {"HSE06": 1.55, "DD-r²SCAN": 1.79, "r²SCAN": 0.85}, "growth_of_its_distance_from_the_valence_band_meV_per_GPa": {"HSE06": -27, "DD-r²SCAN": -19, "r²SCAN": -19}, "growth_of_its_distance_from_the_conduction_band_meV_per_GPa": {"HSE06": 23, "DD-r²SCAN": 21, "r²SCAN": 19}}, {"transition": "(+3/+2)", "notes": ["These charges' lowest forms are different centres, on unlike sites, along unlike axes or with their parts exchanged. So this level and its shifts hold only if the defect can move from one to the other."], "above_the_valence_band_eV": {"HSE06": 2.31, "DD-r²SCAN": 2.58, "r²SCAN": 1.58}, "growth_of_its_distance_from_the_valence_band_meV_per_GPa": {"HSE06": -6, "DD-r²SCAN": 7, "r²SCAN": 5}, "growth_of_its_distance_from_the_conduction_band_meV_per_GPa": {"HSE06": 2, "DD-r²SCAN": -5, "r²SCAN": -5}}], "agreement_of_the_methods": "Each of the defect's volumes and slopes has 3 methods. Of the 16 that aren't close to zero, they differ on the sign of 3 (the biaxial slope for the charge +3 on (0 0 1), the shift of (+3/+2) from the valence band and the shift of (+3/+2) from the conduction band), and their range is a median 31% of the largest size. They differ on the order of the charges' volumes.", "series_in_HSE06": {"hydrostatic_pressure": {"volume_change_%": [-1.5, 0.0, 1.5], "pressure_GPa": [2.91, 0.0, -3.05], "band_gap_eV": [5.294, 5.296, 5.311], "charge_+4": {"change_in_formation_energy_meV": [144, 0, -225], "the_same_at_the_conduction_band_meV": [136, 0, -166], "mean_distance_from_N_to_its_1_nearest_N_Å": [1.098, 1.098, 1.098]}, "charge_+3": {"change_in_formation_energy_meV": [76, 0, -133], "the_same_at_the_conduction_band_meV": [70, 0, -89], "mean_distance_from_N_to_its_1_nearest_N_Å": [1.162, 1.162, 1.162]}, "charge_+2": {"change_in_formation_energy_meV": [81, 0, -95], "the_same_at_the_conduction_band_meV": [76, 0, -65], "mean_distance_from_N_to_its_1_nearest_N_Å": [1.251, 1.251, 1.252]}, "(+4/+3)_above_the_valence_band_eV": [1.48, 1.549, 1.641], "(+3/+2)_between_different_centres_above_the_valence_band_eV": [2.312, 2.307, 2.346]}, "biaxial_strain_on_(0 0 1)": {"strain_%": [-2.0, -1.0, 0.0, 1.0, 2.0], "stress_GPa": [-8.19, -4.09, 0.0, 3.97, 7.74], "volume_change_per_unit_strain": 1.05, "band_gap_eV": [5.553, 5.396, 5.296, 5.226, 5.17], "rise_of_the_valence_top_beyond_its_mean_slope_meV": [-42, -12, 0, -10, -36], "charge_+4": {"change_in_formation_energy_meV": [-73, 0, 0, -89, -251], "the_same_at_the_conduction_band_meV": [955, 400, 0, -370, -755], "mean_distance_from_N_to_its_1_nearest_N_Å": [1.099, 1.098, 1.098, 1.098, 1.097]}, "charge_+3": {"change_in_formation_energy_meV": [-127, -44, 0, -17, -86], "the_same_at_the_conduction_band_meV": [643, 256, 0, -227, -465], "mean_distance_from_N_to_its_1_nearest_N_Å": [1.16, 1.161, 1.162, 1.163, 1.164]}, "charge_+2": {"change_in_formation_energy_meV": [-47, -4, 0, -42, -120], "the_same_at_the_conduction_band_meV": [467, 196, 0, -183, -372], "mean_distance_from_N_to_its_1_nearest_N_Å": [1.248, 1.25, 1.251, 1.252, 1.253]}, "(+4/+3)_above_the_valence_band_eV": [1.494, 1.505, 1.549, 1.621, 1.713], "(+3/+2)_between_different_centres_above_the_valence_band_eV": [2.387, 2.347, 2.307, 2.282, 2.274]}, "uniaxial_stress_along_[1 0 0]": {"strain_%": [-1.0, 0.0, 1.0], "stress_GPa": [-2.3, 0.0, 2.43], "volume_change_per_unit_strain": 0.47, "band_gap_eV": [5.296, 5.296, 5.285], "charge_+4": {"change_in_formation_energy_meV": [-63, 0, 36], "the_same_at_the_conduction_band_meV": [-63, 0, -9], "mean_distance_from_N_to_its_1_nearest_N_Å": [1.098, 1.098, 1.098]}, "charge_+3": {"change_in_formation_energy_meV": [-36, 0, 20], "the_same_at_the_conduction_band_meV": [-36, 0, -13], "mean_distance_from_N_to_its_1_nearest_N_Å": [1.161, 1.162, 1.162]}, "charge_+2": {"change_in_formation_energy_meV": [-9, 0, 7], "the_same_at_the_conduction_band_meV": [-9, 0, -15], "mean_distance_from_N_to_its_1_nearest_N_Å": [1.25, 1.251, 1.252]}, "(+4/+3)_above_the_valence_band_eV": [1.576, 1.549, 1.533], "(+3/+2)_between_different_centres_above_the_valence_band_eV": [2.334, 2.307, 2.295]}}, "run_times": ["HSE06 relaxation and search for lower states of the perfect supercell, in the DFT code (144 atoms): 37 s on one H200.", "HSE06 relaxation and search for lower states, in the DFT code, 3 runs (144 atoms): 32 to 40 s each on one H100.", "HSE06 relaxations and searches for lower states under strain of the perfect supercell, in the DFT code, 2 runs (144 atoms): 54 to 107 s each on one H100.", "HSE06 relaxations and searches for lower states under strain of the perfect supercell, in the DFT code (144 atoms): 51 s on one H200.", "HSE06 relaxations and searches for lower states under strain, in the DFT code, 3 runs (144 atoms): 185 to 216 s each on one H100.", "DD-r²SCAN relaxation and search for lower states of the perfect supercell, in the DFT code (144 atoms): 49 s on one H200.", "DD-r²SCAN relaxation and search for lower states, in the DFT code, 3 runs (144 atoms): 45 to 52 s each on one H100.", "r²SCAN relaxation and search for lower states of the perfect supercell, in the DFT code (144 atoms): 147 s on 8 vCPUs (AMD EPYC).", "r²SCAN relaxation and search for lower states, in the DFT code, 3 runs (144 atoms): 418 to 471 s each on 8 vCPUs (AMD EPYC 9755)."]}